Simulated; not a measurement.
{"material": "Cmcm ZrGe₂(001) on C2/m As₂Te₃(001)", "family": "metals on semiconductors and insulators", "design": {"substrate": "As2Te3", "film": "ZrGe2", "fit": 1}, "method": "One abrupt interface between two stoichiometric slabs in vacuum, at 0 K, with the film strained to the substrate. Indices are on the axes of each space group's standard setting. Each crystal was relaxed beforehand in r²SCAN+rVV10 in VASP. The learned potential PET-MAD ranked its faces and endings, and with D3 chose the arrangement, and but for magnetic metals and some other magnets set the film's thinning and inner displacements and each slab's far face, which DFT holds as they are. r²SCAN+rVV10 in our DFT code (PAW, 480 eV, dipole correction) relaxed up to 6 Å on each side of the interface, and the same atoms of each slab alone, for up to three pairs of endings. The values are those of the pair with the highest work of separation less the cost of its two cuts, which is the potential's less what the bare slabs gain in DFT. Band edges are those of the unstrained bulk crystals in HSE06, plus any spin–orbit shift from r²SCAN in VASP, lined up by the atoms' potentials in each slab's middle, and followed to the interface along any field there.", "check_against_measurements": {"summary": "The barriers were compared with published measurements on 249 pairs, whatever face was measured and with a pair's two barriers related by its measured gap, and were 0.45 eV off for electrons and 0.53 for holes (root mean square), with the largest misses on wide gaps. Their differences between two substrates under one metal beat predicting none, though for electrons only narrowly without the gaps of over 5 eV, but those between two metals on one substrate didn't: they were 0.44 eV off against 0.38, though 70% of those measured at 0.2 eV or more had the right sign. The works were compared with those of 62 pairs, mostly from liquid drops on ceramics or glass and then raised by 28% (the median by which the solid metals' calculated surface energies exceed their liquids' measured surface tensions), and were 0.76 J/m² too high on average, most of all on nitrides, SiC and diamond, and their differences were worse than predicting none (1.04 against 0.54 J/m²). The dipole is unchecked. Where two metals' barriers were calculated to differ by 0.65 eV or more, the measured difference was typically a third of that, so a ranking of metals is the calculation's, and may not hold in real contacts. The 25 electron barriers that were calculated at 0.6 eV or less, with 1.5 eV or more for holes, were 0.5 eV too low on average. About a fifth of the library was added after this comparison: most of its magnets, ordered alloys and semimetals, every crystal of over 24 atoms, and those with Pr, Nd or a noble gas. Eleven electron barriers with those metals, seven of them Cr's, were then 0.77 eV off, or 0.43 without Cr on BN, which was 2.2 eV too low. Three more were stopped unfinished.", "properties": {"electron barrier": {"bar": "missed, with an error in a change of substrate of 0.63 eV, against a bar of 0.40 and 1.31 for predicting no change", "least_change_taken_as_resolved": "0.65 eV"}, "hole barrier": {"bar": "missed, with an error in a change of substrate of 0.80 eV, against a bar of 0.40 and 1.71 for predicting no change", "least_change_taken_as_resolved": "0.8 eV"}}, "failed": {"a barrier's change between two metals on one substrate": "an error of 0.44 eV, against a bar of 0.40 and 0.38 for predicting no change", "work of separation": "an error in a change of 1.04 J/m², against a bar of 0.45 and 0.54 for predicting no change"}}, "known_limit": "Against measurements of liquid metals on crystals with a gap, this method's works of separation did worse than predicting no change. They are those of ideal, clean faces, and can be many times the measured ones, above all on diamond, SiC and nitrides. Our DFT code often warns that a k-mesh, which is shifted off Γ, lacks the crystal's symmetry. For 107 bulk crystals with that warning, the HSE06 gaps were within 0.1 eV of VASP's. Its effect on the slabs is untested.", "warnings": ["Spin–orbit coupling may close or invert As₂Te₃'s gap, which these edges don't allow for, so they may be out by a few tenths of an eV.", "Nothing tests how far the two crystals would react in time, or whether this interface could be grown. Other faces, endings or oxygen contents can give very different values."], "caution": "Some of these results are doubtful; see the notes after them.", "substrate": {"formula": "As2Te3", "space_group": "C2/m", "lattice_lengths_A": [14.653, 4.022, 10.022], "face": "(001)", "cells_in_the_ending": 1, "outer_planes_before_relaxing": "As, Te at 1.0 Å, Te at 1.5 Å, As at 3.0 Å", "on_the_relaxed_bare_face": "each element's outermost atom lies at a depth of 0.0 Å for As and 0.8 Å for Te", "hse06_gap_eV": 0.67, "r2scan_rvv10_gap_without_spin_orbit_coupling_eV": 0.57, "spin_orbit_coupling_included": true, "bare_ionisation_energy_eV": 4.89, "bare_electron_affinity_eV": 4.23}, "film": {"formula": "ZrGe2", "space_group": "Cmcm", "lattice_lengths_A": [3.81, 15.131, 3.762], "face": "(001)", "cells_in_the_ending": 1, "outer_planes_before_relaxing": "ZrGe₂, ZrGe₂ at 1.9 Å", "on_the_relaxed_bare_face": "each element's outermost atom lies at a depth of 0.0 Å for Ge and 0.3 Å for Zr", "note": "The lattice lengths are the unstrained crystal's, and the bare levels the strained film's.", "bare_work_function_eV": 4.33}, "fit": "2 cells of ZrGe₂(001) on 2 of As₂Te₃(001), with [100] along [1-10], in 58.9 Å² and 102 atoms; the film is strained by +3.2% and −0.9% in the plane and −0.5% along its normal", "values": {"electron_barrier_eV": 0.33, "hole_barrier_eV": 0.34, "work_of_separation_J_per_m2": 1.16, "shortest_distance_across_A": 2.42, "interface_dipole_eV": -0.23}, "standard_errors": {}, "definitions": {"electron_barrier_eV": "The substrate's conduction edge less the Fermi level.", "hole_barrier_eV": "The Fermi level less the substrate's valence edge.", "work_of_separation_J_per_m2": "The energy to part the interface into two relaxed slabs, with the film still strained.", "shortest_distance_across_A": "The shortest distance between an atom of the substrate and one of the film.", "interface_dipole_eV": "How far joining raises the film's levels against the substrate's, from where a common vacuum level puts them."}, "search": ["the learned potential PET-MAD, with D3's dispersion, relaxed 32 placings, and has a work of separation of 1.30 J/m² for this one", "As₂Te₃ ends, before relaxing and in one cell of its face, in As, Te at 1.0 Å, Te at 1.5 Å, As at 3.0 Å", "ZrGe₂ ends, before relaxing and in one cell of its face, in ZrGe₂, ZrGe₂ at 1.9 Å"], "other_endings": [], "bonding": "shortest distance across 2.42 Å (Ge–As, the film's atom first); contacts within 1.17 times their covalent radii and 0.7 Å of both atoms' shortest: Ge–As 5.1 per nm² at 2.42–2.60 Å, Ge–Te 5.1 per nm² at 2.60–2.84 Å, Zr–As 3.4 per nm² at 2.73–2.74 Å, Zr–Te 5.1 per nm² at 2.97–3.08 Å", "structure": {"cell_A": [[2.011, 7.327, 0.0], [-8.043, 0.0, 0.0], [0.0, 0.0, 56.0]], "symbols": "As Te Te As Te Te As Te Te As As Te Te As Te Te As Te Te As As Te Te As Te Te As Te Te As As Te Te As Te Te As Te Te As As Te Te As Te Te As Te Te As As Te Te As Te Te As Te Te As Zr Ge Ge Zr Ge Ge Zr Ge Ge Zr Ge Ge Zr Ge Ge Zr Ge Ge Zr Ge Ge Zr Ge Ge Zr Ge Ge Zr Ge Ge Zr Ge Ge Zr Ge Ge Zr Ge Ge Zr Ge Ge", "substrate_atoms": 60, "positions_from_the_learned_potential_A": [[-2.0, 6.98, 7.11], [-4.02, 2.1, 7.96], [-4.01, 5.91, 8.55], [-2.01, 1.3, 9.93], [-2.01, 3.81, 11.02], [-4.02, 0.3, 11.68], [-4.02, 2.82, 12.78], [-4.02, 5.44, 14.24], [-2.01, 1.92, 14.71], [-2.01, 4.35, 15.73], [-4.02, 0.54, 16.99], [-4.02, 2.98, 18.01], [-4.02, 6.78, 18.49], [-2.01, 2.07, 19.95], [-2.01, 4.61, 21.03], [-4.02, 1.1, 21.68], [-4.02, 3.63, 22.77], [-4.02, 6.25, 24.23], [-2.01, 2.73, 24.7], [-2.01, 5.16, 25.72], [-4.02, 1.35, 26.98], [-4.02, 3.79, 28.0], [-2.01, 0.26, 28.48], [-2.01, 2.88, 29.94], [-2.05, 5.45, 31.07], [-4.03, 1.98, 31.6], [-4.02, 4.85, 32.82], [-5.79, 0.12, 33.74], [-1.89, 2.94, 35.51], [-1.09, 6.64, 35.91], [-6.02, 6.98, 7.11], [0.0, 2.1, 7.96], [0.01, 5.91, 8.55], [-6.04, 1.3, 9.93], [-6.03, 3.81, 11.02], [-0.0, 0.3, 11.68], [-0.0, 2.82, 12.78], [-0.0, 5.44, 14.24], [-6.03, 1.92, 14.71], [-6.03, 4.35, 15.73], [-0.0, 0.54, 16.99], [-0.0, 2.98, 18.01], [0.0, 6.78, 18.49], [-6.03, 2.07, 19.95], [-6.03, 4.61, 21.03], [-0.0, 1.1, 21.68], [-0.0, 3.63, 22.77], [-0.0, 6.25, 24.23], [-6.03, 2.73, 24.7], [-6.03, 5.16, 25.72], [-0.0, 1.35, 26.98], [-0.0, 3.79, 28.0], [-6.03, 0.26, 28.48], [-6.03, 2.88, 29.94], [-6.06, 5.42, 31.09], [-0.03, 1.92, 31.62], [-0.02, 4.66, 32.74], [0.15, 7.31, 33.72], [-6.22, 3.84, 35.44], [-7.42, 0.18, 35.75], [1.43, 5.93, 48.58], [-4.07, 7.25, 48.89], [-2.23, 0.98, 48.74], [-4.48, 1.52, 46.96], [-7.39, 0.25, 46.78], [-0.79, 6.48, 46.97], [1.34, 5.96, 44.95], [-3.64, 7.19, 45.0], [-2.3, 0.99, 45.01], [-4.43, 1.5, 43.13], [-7.41, 0.26, 43.13], [-0.78, 6.47, 43.13], [1.38, 5.94, 41.26], [-3.7, 7.2, 41.26], [-2.28, 0.98, 41.25], [-4.46, 1.51, 39.4], [-7.41, 0.24, 39.37], [-0.77, 6.49, 39.44], [1.34, 5.9, 37.55], [-3.72, 7.2, 37.47], [-2.34, 1.01, 37.52], [0.43, 2.27, 48.58], [-5.07, 3.59, 48.89], [-1.23, 4.64, 48.74], [-3.47, 5.18, 46.96], [-6.38, 3.91, 46.78], [-1.8, 2.82, 46.97], [0.34, 2.29, 44.95], [-4.64, 3.52, 45.0], [-1.3, 4.66, 45.01], [-3.43, 5.16, 43.13], [-6.41, 3.93, 43.13], [-1.79, 2.81, 43.13], [0.37, 2.29, 41.26], [-4.69, 3.53, 41.26], [-1.27, 4.66, 41.24], [-3.46, 5.18, 39.39], [-6.33, 3.87, 39.34], [-1.77, 2.83, 39.43], [0.35, 2.28, 37.49], [-4.56, 3.48, 37.41], [-1.31, 4.63, 37.52]], "relaxed_positions_A": [[-2.0, 6.98, 7.11], [-4.02, 2.1, 7.96], [-4.01, 5.91, 8.55], [-2.01, 1.3, 9.93], [-2.01, 3.81, 11.02], [-4.02, 0.3, 11.68], [-4.02, 2.82, 12.78], [-4.02, 5.44, 14.24], [-2.01, 1.92, 14.71], [-2.01, 4.35, 15.73], [-4.02, 0.54, 16.99], [-4.02, 2.98, 18.01], [-4.02, 6.78, 18.49], [-2.01, 2.07, 19.95], [-2.01, 4.61, 21.03], [-4.02, 1.1, 21.68], [-4.02, 3.63, 22.77], [-4.02, 6.25, 24.23], [-2.01, 2.73, 24.7], [-2.01, 5.16, 25.72], [-4.02, 1.35, 26.98], [-4.02, 3.79, 28.0], [-2.01, 0.26, 28.48], [-2.01, 2.88, 29.94], [-2.07, 5.54, 30.93], [-4.01, 2.02, 31.62], [-4.03, 4.99, 32.72], [-5.78, 0.18, 33.71], [-1.87, 2.97, 35.52], [-1.27, 6.66, 35.87], [-6.02, 6.98, 7.11], [0.0, 2.1, 7.96], [0.01, 5.91, 8.55], [-6.04, 1.3, 9.93], [-6.03, 3.81, 11.02], [-0.0, 0.3, 11.68], [0.0, 2.82, 12.78], [0.0, 5.44, 14.24], [-6.03, 1.92, 14.71], [-6.03, 4.35, 15.73], [0.0, 0.54, 16.99], [0.0, 2.98, 18.01], [0.0, 6.78, 18.49], [-6.03, 2.07, 19.95], [-6.03, 4.61, 21.03], [0.0, 1.1, 21.68], [0.0, 3.63, 22.77], [0.0, 6.25, 24.23], [-6.03, 2.73, 24.7], [-6.03, 5.16, 25.72], [0.0, 1.35, 26.98], [0.0, 3.79, 28.0], [-6.03, 0.26, 28.48], [-6.03, 2.88, 29.94], [-6.11, 5.51, 30.94], [-0.03, 1.95, 31.62], [-0.03, 4.87, 32.65], [0.16, 7.34, 33.75], [-6.11, 3.87, 35.5], [-7.36, 0.19, 35.78], [1.51, 5.96, 48.61], [-3.99, 7.28, 48.92], [-2.16, 1.0, 48.77], [-4.4, 1.54, 47.0], [-7.31, 0.27, 46.81], [-0.72, 6.51, 47.01], [1.42, 5.98, 44.99], [-3.56, 7.21, 45.03], [-2.23, 1.02, 45.04], [-4.36, 1.52, 43.16], [-7.34, 0.29, 43.16], [-0.71, 6.5, 43.16], [1.47, 5.96, 41.3], [-3.66, 7.22, 41.28], [-2.21, 1.0, 41.27], [-4.37, 1.53, 39.43], [-7.34, 0.27, 39.39], [-0.7, 6.52, 39.46], [1.41, 5.92, 37.58], [-3.65, 7.2, 37.48], [-2.28, 0.99, 37.51], [0.5, 2.3, 48.61], [-5.0, 3.61, 48.92], [-1.15, 4.67, 48.77], [-3.4, 5.2, 47.0], [-6.31, 3.94, 46.81], [-1.72, 2.84, 47.01], [0.41, 2.32, 44.99], [-4.57, 3.55, 45.03], [-1.22, 4.68, 45.04], [-3.35, 5.19, 43.16], [-6.33, 3.95, 43.16], [-1.71, 2.84, 43.16], [0.46, 2.31, 41.29], [-4.65, 3.55, 41.27], [-1.21, 4.66, 41.26], [-3.37, 5.2, 39.42], [-6.27, 3.9, 39.36], [-1.72, 2.83, 39.44], [0.4, 2.3, 37.5], [-4.38, 3.48, 37.39], [-1.22, 4.68, 37.56]], "largest_force_eV_per_A": 0.049}, "notes_on_the_results": {"warnings": ["The joined cell has rearranged, moving an atom of As in As₂Te₃ by 1.7 Å, and another search could end elsewhere.", "The crystals have begun to react or mix, and the values include that. These atoms have lost at least half of their shortest bonds to their own crystal, and are bonded to the other: 2 Te of As₂Te₃ (from As to Ge)."]}, "run_times": ["structure search with the learned potential PET-MAD and D3 (102 atoms): 141 s on 16 vCPUs (Intel Xeon).", "r²SCAN+rVV10 potentials and edges of a bulk crystal in our DFT code (10 atoms): 6 s on 16 vCPUs (AMD EPYC).", "HSE06 band edges of a bulk crystal in our DFT code (10 atoms): 19 s on 16 vCPUs (AMD EPYC).", "r²SCAN+rVV10 relaxation of a slab in our DFT code, 3 runs (42 to 102 atoms): 55 to 359 s each on 16 vCPUs (AMD EPYC, Intel Xeon).", "r²SCAN+rVV10 single point of a slab in our DFT code, 3 runs (42 to 102 atoms): 24 to 238 s each on 16 vCPUs (AMD EPYC)."]}